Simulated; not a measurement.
{"formula": "Ca6PtO8", "space_group": "Fm-3m", "property": "lattice thermal conductivity", "of": {"temperature_K": 300}, "method": {"name": "the phonons' Boltzmann equation with three-phonon, four-phonon and isotope scattering, and wave-like tunnelling between branches, on forces from r²SCAN", "program": "The DFT code, phono3py 4.13 and FourPhonon 1.3, with our own scripts for the force constants", "known_error": "In our test of r²SCAN near 300 K on 44 crystals that are bonded in three dimensions, it lay typically 13% above single crystals' measured values and 50% above polycrystals', and one in ten was off by a factor of 2."}, "notes": ["The crystal is taken as perfectly ordered, and any mixing of its elements on one kind of site, as in a solid solution, would usually lower the conductivity, and greatly if their masses differ widely.", "The conductivity is a mean over directions, for the perfect lattice as it is at 0 K, whether or not that survives to this temperature.", "The force constants were fitted to the forces in 42 randomly displaced supercells, with Born charges found by perturbation theory with r²SCAN.", "The strongest bonds set the cubic forces' share, which says little of a loosely held atom.", "The carriers' medians are weighted by the heat that each mode carries, and that of the free path needn't be the product of the other two. These medians follow whichever modes still carry the heat, so more scattering can raise them.", "Branches are counted from the lowest at each wavevector.", "The phonons' mesh has 729 wavevectors, and a listed mode's share of the heat is that of all its equivalent wavevectors together. The modes nearest Γ also stand for the longer waves that the mesh misses, so their shares, and those of the lowest frequencies, depend on the mesh.", "Tunnelling between branches is in the conductivity, and is left out of the shares of the heat and of the medians.", "The grains' walls are taken to scatter every phonon.", "An element's sites are numbered in the order in which the structure lists them.", "Wavevectors q are in the reciprocal axes of the conventional cell.", "The values leave out spin–orbit coupling.", "The remaining notes are on the crystal's structure and ground state.", "In our tests on compounds of Rh, Ir, Pd, Pt or Au with oxygen or a halogen, the gap in r²SCAN was typically 30 to 50% narrower than HSE06's, which may itself be too wide.", "With spin–orbit coupling a gap in r²SCAN is usually too narrow, so it needn't be nearer the real one than the gap without."], "values": {"conductivity_W_per_m_K": 12, "isotopically_pure_conductivity_W_per_m_K": 12, "conductivity_in_100_nm_grains_W_per_m_K": 6.7, "frequency_below_which_heat_is_carried_in_100_nm_grains_cm-1": {"50%": 102, "90%": 276}, "percent_of_heat_by_the_lowest_three_branches_in_100_nm_grains": 60, "lattice_thermal_diffusivity_mm2_per_s": 5.0, "isochoric_heat_capacity_MJ_per_m3_K": 2.4, "heat_carriers": {"median_free_path_nm": 67, "median_speed_km_per_s": 3.4, "median_lifetime_ps": 19, "percent_of_heat_capacity_that_carries_half_the_heat": 0.85}, "frequency_below_which_heat_is_carried_cm-1": {"50%": 71, "90%": 235}, "percent_of_heat_by_frequency_cm-1": {"0 to 50": 36, "50 to 100": 32, "100 to 150": 11, "150 to 200": 5, "200 to 250": 7, "250 to 300": 4, "over 300": 4}, "percent_of_heat_by_branch": {"1": 31, "2": 23, "3": 23, "4": 2, "5": 2, "6": 0, "7 to 45": 19}, "modes_that_carry_the_most_heat": [{"branch": 3, "at": "q = (1/9, 1/9, 1/9)", "equivalent_wavevectors": 8, "frequency_cm-1": 45, "speed_km_per_s": 6.3, "lifetime_ps": 72, "percent_of_heat": 9.7}, {"branch": 1, "at": "q = (2/9, 2/9, 0)", "equivalent_wavevectors": 12, "frequency_cm-1": 40, "speed_km_per_s": 3.6, "lifetime_ps": 110, "percent_of_heat": 5.7}, {"branch": 1, "at": "q = (2/9, 0, 0)", "equivalent_wavevectors": 6, "frequency_cm-1": 28, "speed_km_per_s": 3.5, "lifetime_ps": 190, "percent_of_heat": 5.6}, {"branch": 2, "at": "q = (2/9, 0, 0)", "equivalent_wavevectors": 6, "frequency_cm-1": 28, "speed_km_per_s": 3.5, "lifetime_ps": 190, "percent_of_heat": 5.6}, {"branch": 1, "at": "q = (4/9, 2/9, 0)", "equivalent_wavevectors": 24, "frequency_cm-1": 62, "speed_km_per_s": 3.4, "lifetime_ps": 46, "percent_of_heat": 3.4}, {"branch": 1, "at": "q = (1/3, 1/9, 1/9)", "equivalent_wavevectors": 24, "frequency_cm-1": 47, "speed_km_per_s": 3.4, "lifetime_ps": 35, "percent_of_heat": 3.0}, {"branch": 2, "at": "q = (1/3, 1/9, 1/9)", "equivalent_wavevectors": 24, "frequency_cm-1": 50, "speed_km_per_s": 3.8, "lifetime_ps": 27, "percent_of_heat": 2.8}, {"branch": 3, "at": "q = (2/9, 2/9, 0)", "equivalent_wavevectors": 12, "frequency_cm-1": 71, "speed_km_per_s": 5.6, "lifetime_ps": 19, "percent_of_heat": 2.4}], "heat_capacity_weighted_anharmonic_linewidth_percent_of_frequency": 1.3, "cubic_forces_at_classical_thermal_displacements_percent_of_harmonic": 17, "four_phonon_percent_of_heat_carrying_phonons_scattering": 4, "tunnelling_percent_of_conductivity": 3}, "structure": {"cell": {"a": 9.444}, "sites": [["Ca", "24d", 0, 0.25, 0.25], ["Pt", "4a", 0, 0, 0], ["O", "8c", 0.25, 0.25, 0.25], ["O", "24e", 0.2206, 0, 0]], "relaxed_in": "r²SCAN", "starting_structure": "a guess, made by putting other elements into another crystal's structure, and relaxing or resizing it with learned potentials"}, "ground_state": {"method": "r²SCAN", "program": "dft", "energy_above_hull_meV_per_atom": 0, "magnetic_order": "none"}, "notes_on_the_results": {"notes": ["The conductivity would be 4% higher without four-phonon scattering, and unchanged in the relaxation-time approximation.", "Our own correction for the longest sound waves, which phono3py's mesh samples poorly, gives 13% of the conductivity.", "Tunnelling isn't calculated again for the mean values without four-phonon scattering, with one isotope of each element and in grains, but is held at 0.41 W/(m K).", "By the fitted force constants, the lowest optical mode at Γ is 145 cm⁻¹, with 97% of its kinetic energy on Ca; and the lowest mode of the waves that double the cell, at L, is 91 cm⁻¹, moving the atoms mostly across the wavevector, with 59% of its kinetic energy on Pt, 22% on Ca and 18% on O (16% on O2).", "A separate calculation of its harmonic spectrum, by frozen waves, found no imaginary mode at its own wavevectors."]}, "run_times": {"this_property": ["Drawing of randomly displaced supercells: 2 s on 4 vCPUs (Intel Xeon).", "r²SCAN single point, 16 runs: from 17 s (45 atoms, 4 k-points) to 33 s (45 atoms, 2×2×2 k-mesh) on 4 vCPUs (AMD EPYC), summing to 6.7 min.", "r²SCAN single point, 30 runs: from 10 s (75 atoms, 4 k-points) to 30 s (75 atoms, 12 k-points) on 16 vCPUs, summing to 7.3 min.", "r²SCAN DFPT permittivity and Born charges with their ground state (15 atoms, 4×4×4 k-mesh, further k-points of its own for the field's response): 12 s on 16 vCPUs (AMD EPYC).", "phono3py and FourPhonon, phonon Boltzmann transport with three-phonon scattering and randomly sampled four-phonon processes, after a fit of force constants to given forces (15 atoms, 729 three-phonon q-points): 1.8 min on 16 vCPUs (AMD EPYC).", "Together these used 2.9 vCPU-hours."]}}